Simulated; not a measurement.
{"material": "C2/m Zn₂V₂O₇(021) on F-43m ZnS(110)", "family": "junctions of semiconductors and insulators", "design": {"substrate": "ZnS", "film": "Zn2V2O7", "fit": 1}, "method": "One abrupt interface between two stoichiometric slabs in vacuum, at 0 K, with the film strained to the substrate. Indices are on the axes of each space group's standard setting. Each crystal was relaxed beforehand in r²SCAN+rVV10 in VASP. The learned potential PET-MAD ranked its faces and endings, and with D3 chose the arrangement, and but for magnetic metals and some other magnets set the film's thinning and inner displacements and each slab's far face, which DFT holds as they are. r²SCAN+rVV10 in our DFT code (PAW, 480 eV, dipole correction) relaxed up to 6 Å on each side of the interface, and the same atoms of each slab alone, for up to three pairs of endings. The values are those of the pair with the highest work of separation less the cost of its two cuts, which is the potential's less what the bare slabs gain in DFT. Band edges are those of the unstrained bulk crystals in HSE06, plus any spin–orbit shift from r²SCAN in VASP, lined up by the atoms' potentials in each slab's middle, and followed to the interface along any field there.", "check_against_measurements": {"summary": "The valence offsets were compared with published measurements on 103 pairs, whatever face was measured, and the conduction offsets on 40, many of them derived from measured gaps. They were 0.91 and 0.93 eV off (root mean square). Half of the valence offsets were within 0.38 eV, but 19 missed by over 1 eV, and the worst by 3.9 eV. Sorted afterwards, those with a face that is said to be made neutral by a partly filled plane, or with a warning of a field, did no better than predicting no change, and those with a gap of over 6 eV were about 1.2 eV off. The work and the dipole are unchecked. About a fifth of the library was added after this comparison: most of its magnets, ordered alloys and semimetals, every crystal of over 24 atoms, and those with Pr, Nd or a noble gas.", "properties": {"valence offset": {"bar": "missed, with a mean error in a change of 0.92 eV, against a bar of 0.35 and 1.76 for predicting no change", "least_change_taken_as_resolved": "0.95 eV"}, "conduction offset": {"bar": "missed, with a mean error in a change of 0.70 eV, against a bar of 0.35 and 1.42 for predicting no change", "least_change_taken_as_resolved": "0.95 eV"}}}, "known_limit": "Our DFT code often warns that a k-mesh, which is shifted off Γ, lacks the crystal's symmetry. For 107 bulk crystals with that warning, the HSE06 gaps were within 0.1 eV of VASP's. Its effect on the slabs is untested.", "warnings": ["Nothing tests how far the two crystals would react in time, or whether this interface could be grown. Other faces, endings or oxygen contents can give very different values."], "substrate": {"formula": "ZnS", "space_group": "F-43m", "lattice_lengths_A": [5.37, 5.37, 5.37], "face": "(110)", "cells_in_the_ending": 1, "outer_planes_before_relaxing": "ZnS, ZnS at 1.9 Å", "on_the_relaxed_bare_face": "each element's outermost atom lies at a depth of 0.0 Å for S and 0.6 Å for Zn", "hse06_gap_eV": 3.4, "r2scan_rvv10_gap_without_spin_orbit_coupling_eV": 2.7, "spin_orbit_coupling_included": true, "bare_ionisation_energy_eV": 6.79, "bare_electron_affinity_eV": 3.39}, "film": {"formula": "Zn2V2O7", "space_group": "C2/m", "lattice_lengths_A": [6.448, 8.465, 4.968], "face": "(021)", "cells_in_the_ending": 1, "outer_planes_before_relaxing": "O, O at 1.3 Å, ZnVO at 1.7 Å, O₂ at 2.1 Å", "on_the_relaxed_bare_face": "each element's outermost atom lies at a depth of 0.0 Å for O, 1.5 Å for V and 1.8 Å for Zn", "note": "The lattice lengths are the unstrained crystal's, and the bare levels the strained film's.", "hse06_gap_eV": 3.45, "r2scan_rvv10_gap_without_spin_orbit_coupling_eV": 2.27, "spin_orbit_coupling_included": true, "bare_ionisation_energy_eV": 8.88, "bare_electron_affinity_eV": 5.42}, "fit": "1 cell of Zn₂V₂O₇(021) on 2 of ZnS(110), with [1-12] along [1-1-2], in 40.8 Å² and 106 atoms; the film is strained by +2.2% and −3.5% in the plane and +1.0% along its normal", "values": {"valence_offset_eV": -1.87, "conduction_offset_eV": -1.83, "work_of_separation_J_per_m2": 0.64, "shortest_distance_across_A": 2.03, "interface_dipole_eV": 0.21, "alignment": "staggered (type II), with the lower conduction edge in Zn₂V₂O₇ and the higher valence edge in ZnS"}, "standard_errors": {}, "definitions": {"valence_offset_eV": "The film's valence edge less the substrate's.", "conduction_offset_eV": "The film's conduction edge less the substrate's.", "work_of_separation_J_per_m2": "The energy to part the interface into two relaxed slabs, with the film still strained.", "shortest_distance_across_A": "The shortest distance between an atom of the substrate and one of the film.", "interface_dipole_eV": "How far joining raises the film's levels against the substrate's, from where a common vacuum level puts them."}, "search": ["the learned potential PET-MAD, with D3's dispersion, relaxed 32 placings, and has a work of separation of 0.58 J/m² for this one", "ZnS ends, before relaxing and in one cell of its face, in ZnS, ZnS at 1.9 Å", "Zn₂V₂O₇ ends, before relaxing and in one cell of its face, in O, O at 1.3 Å, ZnVO at 1.7 Å, O₂ at 2.1 Å"], "other_endings": [], "bonding": "shortest distance across 2.03 Å (O–Zn, the film's atom first); contacts within 1.17 times their covalent radii and 0.7 Å of both atoms' shortest: O–Zn 4.9 per nm² at 2.03–2.09 Å, Zn–S 2.5 per nm² at 2.39 Å", "structure": {"cell_A": [[3.798, 5.37, 0.0], [-3.798, 5.37, 0.0], [0.0, 0.0, 51.2]], "symbols": "Zn S Zn S Zn S Zn S Zn S Zn S Zn S Zn S Zn S Zn S Zn S Zn S Zn S Zn S Zn S Zn S Zn S Zn S Zn S Zn S O O Zn V O O O V Zn O O O O Zn V O O O V Zn O O O O Zn V O O O V Zn O O O O Zn V O O O V Zn O O O O Zn V O O O V Zn O O O O Zn V O O O V Zn O O", "substrate_atoms": 40, "positions_from_the_learned_potential_A": [[1.9, 3.07, 7.34], [-0.0, 9.49, 6.78], [0.0, 10.74, 8.72], [-1.9, 6.71, 8.82], [1.9, 2.7, 10.73], [0.0, 4.05, 10.68], [3.8, 5.37, 12.6], [-1.9, 6.71, 12.6], [1.9, 2.69, 14.5], [-0.0, 9.4, 14.5], [0.0, 0.0, 16.4], [-1.9, 6.71, 16.4], [1.9, 2.69, 18.29], [0.0, 4.03, 18.29], [-0.0, 0.01, 20.22], [-1.89, 6.71, 20.15], [-1.84, 8.05, 22.06], [0.01, 3.93, 21.92], [0.05, 0.3, 23.93], [-1.79, 6.79, 23.92], [-1.9, 3.07, 7.34], [-0.0, 4.12, 6.78], [0.0, 5.37, 8.72], [1.9, 6.71, 8.82], [-1.9, 2.7, 10.73], [0.0, 9.42, 10.68], [-0.0, 5.37, 12.6], [1.9, 6.71, 12.6], [1.9, 8.06, 14.5], [-0.0, 4.03, 14.5], [0.0, 5.37, 16.4], [1.9, 6.71, 16.4], [1.9, 8.06, 18.29], [0.0, 9.4, 18.29], [0.0, 5.39, 20.15], [1.89, 6.74, 20.25], [1.85, 8.07, 22.22], [-0.0, 9.47, 22.18], [-0.05, 5.37, 23.66], [1.79, 6.7, 24.17], [-1.16, 6.07, 44.42], [0.59, 1.91, 43.05], [2.94, 5.94, 42.63], [-1.65, 5.94, 42.93], [1.83, 4.47, 43.12], [-0.72, 4.37, 42.39], [-3.1, 4.82, 42.63], [0.72, 3.52, 42.32], [0.61, 8.44, 42.04], [-0.79, 7.1, 41.91], [2.03, 7.16, 41.44], [1.1, 3.37, 40.63], [0.42, 8.59, 39.99], [-1.29, 7.41, 39.91], [2.02, 7.0, 39.69], [-1.68, 5.47, 39.57], [3.26, 5.76, 39.51], [0.72, 6.16, 39.09], [-3.06, 4.67, 39.07], [0.34, 4.21, 38.99], [-1.15, 2.87, 38.67], [1.93, 2.99, 38.21], [-3.06, 4.39, 37.39], [0.11, 4.39, 36.91], [-1.44, 3.12, 36.61], [1.85, 2.74, 36.52], [1.88, 6.59, 36.36], [-0.72, 6.91, 36.19], [0.49, 1.87, 36.03], [0.53, 5.73, 35.86], [-3.76, 5.34, 35.77], [2.28, 4.07, 35.48], [-2.14, 4.07, 34.99], [0.46, 5.47, 34.17], [3.64, 5.47, 33.69], [2.08, 4.2, 33.4], [-2.22, 3.82, 33.3], [1.61, 2.3, 33.15], [-0.99, 2.62, 32.97], [0.22, 8.32, 32.81], [0.26, 1.44, 32.65], [-0.24, 6.42, 32.56], [-1.79, 5.15, 32.26], [1.39, 5.15, 31.78], [0.19, 1.18, 30.96], [-0.63, 6.74, 30.47], [-2.05, 5.33, 30.23], [1.45, 4.87, 30.09], [-2.36, 3.37, 30.15], [-1.05, 9.21, 29.58], [0.05, 4.08, 29.59], [0.18, 7.88, 29.47], [-0.52, 2.18, 29.37], [1.63, 6.38, 29.28], [-3.0, 5.99, 28.54], [0.23, 7.83, 27.7], [-0.9, 2.62, 27.37], [1.54, 6.82, 26.58], [-2.46, 6.13, 26.95], [1.48, 4.92, 26.92], [-0.96, 5.38, 26.98], [-3.5, 5.16, 25.93], [0.06, 3.86, 26.58], [-0.77, 9.17, 26.81], [1.5, 2.47, 26.63], [-0.25, 3.83, 24.99]], "relaxed_positions_A": [[1.9, 3.07, 7.34], [-0.0, 9.49, 6.78], [0.0, 10.74, 8.72], [-1.9, 6.71, 8.82], [1.9, 2.7, 10.73], [0.0, 4.05, 10.68], [3.8, 5.37, 12.6], [-1.9, 6.71, 12.6], [1.9, 2.69, 14.5], [0.0, 9.4, 14.5], [0.0, 0.0, 16.4], [-1.9, 6.71, 16.4], [1.9, 2.69, 18.29], [0.0, 4.03, 18.29], [-0.0, 0.01, 20.21], [-1.89, 6.71, 20.16], [-1.85, 8.05, 22.06], [0.01, 3.94, 21.94], [0.05, 0.28, 23.93], [-1.78, 6.79, 23.94], [-1.9, 3.07, 7.34], [-0.0, 4.12, 6.78], [0.0, 5.37, 8.72], [1.9, 6.71, 8.82], [-1.9, 2.7, 10.73], [0.0, 9.42, 10.68], [0.0, 5.37, 12.6], [1.9, 6.71, 12.6], [1.9, 8.06, 14.5], [0.0, 4.03, 14.5], [0.0, 5.37, 16.4], [1.9, 6.71, 16.4], [1.9, 8.06, 18.29], [0.0, 9.4, 18.29], [0.0, 5.39, 20.14], [1.89, 6.74, 20.25], [1.85, 8.08, 22.2], [-0.0, 9.47, 22.18], [-0.04, 5.39, 23.67], [1.79, 6.72, 24.18], [-1.17, 6.06, 44.43], [0.58, 1.9, 43.06], [2.93, 5.93, 42.64], [-1.66, 5.93, 42.94], [1.82, 4.45, 43.12], [-0.73, 4.36, 42.39], [-3.11, 4.81, 42.64], [0.71, 3.5, 42.33], [0.6, 8.42, 42.05], [-0.8, 7.09, 41.92], [2.02, 7.15, 41.45], [1.09, 3.36, 40.63], [0.41, 8.58, 40.0], [-1.29, 7.39, 39.92], [2.01, 6.99, 39.7], [-1.69, 5.46, 39.58], [3.25, 5.74, 39.52], [0.71, 6.15, 39.1], [-3.07, 4.65, 39.07], [0.33, 4.2, 38.99], [-1.16, 2.86, 38.68], [1.92, 2.98, 38.21], [-3.07, 4.37, 37.39], [0.1, 4.38, 36.91], [-1.45, 3.1, 36.62], [1.84, 2.72, 36.53], [1.87, 6.58, 36.37], [-0.73, 6.89, 36.2], [0.48, 1.86, 36.04], [0.52, 5.72, 35.87], [-3.77, 5.33, 35.78], [2.27, 4.05, 35.48], [-2.15, 4.06, 35.0], [0.45, 5.45, 34.18], [3.63, 5.46, 33.7], [2.07, 4.18, 33.41], [-2.23, 3.8, 33.31], [1.6, 2.29, 33.16], [-1.0, 2.6, 32.98], [0.21, 8.31, 32.82], [0.25, 1.43, 32.66], [-0.25, 6.41, 32.57], [-1.8, 5.13, 32.27], [1.38, 5.14, 31.79], [0.18, 1.16, 30.97], [-0.63, 6.72, 30.48], [-2.04, 5.32, 30.22], [1.44, 4.86, 30.1], [-2.38, 3.38, 30.17], [-1.07, 9.2, 29.6], [0.04, 4.07, 29.59], [0.18, 7.87, 29.48], [-0.51, 2.16, 29.36], [1.63, 6.38, 29.3], [-3.0, 5.99, 28.56], [0.24, 7.84, 27.72], [-0.88, 2.61, 27.37], [1.53, 6.82, 26.56], [-2.46, 6.14, 26.96], [1.47, 4.93, 26.95], [-0.97, 5.37, 27.01], [-3.51, 5.17, 25.95], [0.06, 3.86, 26.6], [-0.78, 9.17, 26.82], [1.51, 2.48, 26.66], [-0.23, 3.86, 25.0]], "largest_force_eV_per_A": 0.067}, "run_times": ["structure search with the learned potential PET-MAD and D3 (106 atoms): 275 s on 16 vCPUs (Intel Xeon).", "r²SCAN+rVV10 potentials and edges of a bulk crystal in our DFT code, 2 runs (2 to 11 atoms): 4 to 6 s each on 16 vCPUs (AMD EPYC).", "HSE06 band edges of a bulk crystal in our DFT code, 2 runs (2 to 11 atoms): 8 to 9 s each on 16 vCPUs (AMD EPYC, Intel Xeon).", "r²SCAN+rVV10 relaxation of a slab in our DFT code, 3 runs (40 to 106 atoms): 44 to 363 s each on 16 vCPUs (Intel Xeon).", "r²SCAN+rVV10 single point of a slab in our DFT code, 3 runs (40 to 106 atoms): 21 to 103 s each on 16 vCPUs (Intel Xeon)."]}